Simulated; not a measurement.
{"material": "I4₁/a NbO₂(100) on F-43m BN(110)", "family": "junctions of semiconductors and insulators", "design": {"substrate": "BN F-43m", "film": "NbO2", "fit": 1}, "method": "One abrupt interface between two stoichiometric slabs in vacuum, at 0 K, with the film strained to the substrate. Indices are on the axes of each space group's standard setting. Each crystal was relaxed beforehand in r²SCAN+rVV10 in VASP. The learned potential PET-MAD ranked its faces and endings, and with D3 chose the arrangement, and but for magnetic metals and some other magnets set the film's thinning and inner displacements and each slab's far face, which DFT holds as they are. r²SCAN+rVV10 in our DFT code (PAW, 480 eV, dipole correction) relaxed up to 6 Å on each side of the interface, and the same atoms of each slab alone, for up to three pairs of endings. The values are those of the pair with the highest work of separation less the cost of its two cuts, which is the potential's less what the bare slabs gain in DFT. Band edges are those of the unstrained bulk crystals in HSE06, plus any spin–orbit shift from r²SCAN in VASP, lined up by the atoms' potentials in each slab's middle, and followed to the interface along any field there.", "check_against_measurements": {"summary": "The valence offsets were compared with published measurements on 103 pairs, whatever face was measured, and the conduction offsets on 40, many of them derived from measured gaps. They were 0.91 and 0.93 eV off (root mean square). Half of the valence offsets were within 0.38 eV, but 19 missed by over 1 eV, and the worst by 3.9 eV. Sorted afterwards, those with a face that is said to be made neutral by a partly filled plane, or with a warning of a field, did no better than predicting no change, and those with a gap of over 6 eV were about 1.2 eV off. The work and the dipole are unchecked. About a fifth of the library was added after this comparison: most of its magnets, ordered alloys and semimetals, every crystal of over 24 atoms, and those with Pr, Nd or a noble gas.", "properties": {"valence offset": {"bar": "missed, with a mean error in a change of 0.92 eV, against a bar of 0.35 and 1.76 for predicting no change", "least_change_taken_as_resolved": "0.95 eV"}, "conduction offset": {"bar": "missed, with a mean error in a change of 0.70 eV, against a bar of 0.35 and 1.42 for predicting no change", "least_change_taken_as_resolved": "0.95 eV"}}}, "known_limit": "Our DFT code often warns that a k-mesh, which is shifted off Γ, lacks the crystal's symmetry. For 107 bulk crystals with that warning, the HSE06 gaps were within 0.1 eV of VASP's. Its effect on the slabs is untested.", "warnings": ["Only those faces of NbO₂ that have small cells were tried, so it may have one of lower energy.", "Nothing tests how far the two crystals would react in time, or whether this interface could be grown. Other faces, endings or oxygen contents can give very different values."], "caution": "Some of these results are doubtful; see the notes after them.", "substrate": {"formula": "BN", "space_group": "F-43m", "lattice_lengths_A": [3.611, 3.611, 3.611], "face": "(110)", "cells_in_the_ending": 1, "outer_planes_before_relaxing": "BN, BN at 1.3 Å, BN at 2.6 Å", "on_the_relaxed_bare_face": "each element's outermost atom lies at a depth of 0.0 Å for N and 0.2 Å for B", "hse06_gap_eV": 5.79, "r2scan_rvv10_gap_without_spin_orbit_coupling_eV": 4.96, "spin_orbit_coupling_included": false, "bare_ionisation_energy_eV": 7.93, "bare_electron_affinity_eV": 2.14}, "film": {"formula": "NbO2", "space_group": "I4_1/a", "lattice_lengths_A": [13.685, 13.685, 5.986], "face": "(100)", "cells_in_the_ending": 1, "outer_planes_before_relaxing": "O₄, Nb₈O₈ at 1.5 Å, O₄ at 3.0 Å", "on_the_relaxed_bare_face": "each element's outermost atom lies at a depth of 0.0 Å for O and 1.1 Å for Nb", "note": "The lattice lengths are the unstrained crystal's, and the bare levels the strained film's.", "hse06_gap_eV": 1.52, "r2scan_rvv10_gap_without_spin_orbit_coupling_eV": 0.72, "spin_orbit_coupling_included": true, "bare_ionisation_energy_eV": 4.8, "bare_electron_affinity_eV": 3.28}, "fit": "1 cell of NbO₂(100) on 9 of BN(110), with [001] along [1-11], in 83.0 Å² and 390 atoms; the film is strained by +4.5% and −3.1% in the plane and −0.7% along its normal", "values": {"valence_offset_eV": 1.15, "conduction_offset_eV": -3.13, "work_of_separation_J_per_m2": 1.11, "shortest_distance_across_A": 1.44, "interface_dipole_eV": -1.98, "alignment": "straddling (type I), with the lower conduction edge in NbO₂ and the higher valence edge in NbO₂"}, "standard_errors": {"work_of_separation_J_per_m2": 0.04, "valence_offset_eV": 0.14, "conduction_offset_eV": 0.14, "interface_dipole_eV": 0.16, "shortest_distance_across_A": 0.01}, "definitions": {"valence_offset_eV": "The film's valence edge less the substrate's.", "conduction_offset_eV": "The film's conduction edge less the substrate's.", "work_of_separation_J_per_m2": "The energy to part the interface into two relaxed slabs, with the film still strained.", "shortest_distance_across_A": "The shortest distance between an atom of the substrate and one of the film.", "interface_dipole_eV": "How far joining raises the film's levels against the substrate's, from where a common vacuum level puts them.", "standard_errors": "Rough allowances for tied endings, a field in a slab, charge in r²SCAN's bands or a semimetal's gap on the k-mesh. They aren't statistical, and leave out the method's own error."}, "search": ["the learned potential PET-MAD, with D3's dispersion, relaxed 64 placings of 2 pairs of endings, and has a work of separation of 1.19 J/m² for this one", "BN ends, before relaxing and in one cell of its face, in BN, BN at 1.3 Å, BN at 2.6 Å", "NbO₂ ends, before relaxing and in one cell of its face, in O₄, Nb₈O₈ at 1.5 Å, O₄ at 3.0 Å"], "other_endings": ["in the same DFT with NbO₂ ending in another arrangement of the same planes, which ranks 0.06 J/m² behind: valence offset +1.43 eV, conduction offset −2.85 eV, dipole −1.66 eV and work of separation 1.03 J/m², with a bare ionisation energy of 4.84 eV for NbO₂ and O–B nearest across (its joined cell's furthest atom, of O, moved 1.34 Å; less sure, for a field in a slab, next to no gap in the joined cell, states deep in a bare slab's gap, a rearranged joined cell, the start of a reaction or of mixing and an unsettled relaxation)", "another pair of endings ties with the first, in this ranking or in the potential's alone, so its values could have come first"], "bonding": "shortest distance across 1.44 Å (O–B, the film's atom first); contacts within 1.17 times their covalent radii and 0.7 Å of both atoms' shortest: O–B 6.0 per nm² at 1.44–1.57 Å, Nb–N 4.8 per nm² at 2.17–2.72 Å, Nb–B 1.2 per nm² at 2.61 Å", "structure": {"cell_A": [[-5.106, 3.611, 0.0], [-7.659, -10.832, 0.0], [0.0, 0.0, 53.76]], "symbols": "B N B N B N B N B N B N B N B N B N B N B N B N B N B N B N B N B N B N B N B N B N B N B N B N B N B N B N B N B N B N B N B N B N B N B N B N B N B N B N B N B N B N B N B N B N B N B N B N B N B N B N B N B N B N B N B N B N B N B N B N B N B N B N B N B N B N B N B N B N B N B N B N B N B N B N B N B N B N B N B N B N B N B N B N B N B N B N B N B N B N B N B N B N B N B N B N B N B N B N O O O O Nb Nb O O O O Nb Nb O O Nb Nb O O Nb Nb O O O O O O O O Nb Nb O O Nb Nb O O Nb Nb O O O O Nb Nb O O O O O O O O Nb Nb O O O O Nb Nb O O Nb Nb O O Nb Nb O O O O O O O O Nb Nb Nb Nb O O O O Nb Nb O O O O Nb Nb O O O O O O O O Nb Nb O O O O Nb Nb O O Nb Nb O O Nb Nb O O O O O O O O Nb Nb O O Nb Nb O O Nb Nb O O O O Nb Nb O O O O O O O O Nb Nb O O O O Nb Nb O O Nb Nb O O Nb Nb O O O O O O O O Nb Nb O O Nb Nb O O Nb Nb O O O O Nb Nb O O O O", "substrate_atoms": 198, "positions_from_the_learned_potential_A": [[-10.21, -3.8, 6.98], [-8.94, -4.46, 6.76], [-8.94, -5.42, 7.98], [-10.21, -6.3, 8.0], [-10.21, -7.22, 9.32], [-8.94, -4.51, 9.31], [-8.94, -5.42, 10.57], [-10.21, -6.32, 10.57], [-5.11, -7.22, 11.85], [-8.94, -4.51, 11.85], [-8.94, -5.42, 13.13], [-10.21, -6.32, 13.13], [-10.21, -7.22, 14.4], [-8.94, -4.51, 14.4], [-8.94, -5.42, 15.68], [-10.21, -6.32, 15.68], [-10.23, -7.21, 16.95], [-8.93, -4.52, 16.97], [-8.95, -5.4, 18.27], [-10.24, -6.27, 18.26], [-10.32, -7.22, 19.48], [-8.94, -4.45, 19.59], [-7.66, -3.8, 6.98], [-6.38, -4.46, 6.76], [-6.38, -5.42, 7.98], [-7.66, -6.3, 8.0], [-7.66, -7.22, 9.32], [-6.38, -4.51, 9.31], [-6.38, -5.42, 10.57], [-7.66, -6.32, 10.57], [-7.66, -3.61, 11.85], [-6.38, -4.51, 11.85], [-6.38, -5.42, 13.13], [-7.66, -6.32, 13.13], [-7.66, -7.22, 14.4], [-6.38, -4.51, 14.4], [-6.38, -5.42, 15.68], [-7.66, -6.32, 15.68], [-7.67, -7.22, 16.92], [-6.37, -4.52, 16.94], [-6.38, -5.4, 18.25], [-7.68, -6.29, 18.25], [-7.67, -7.37, 19.26], [-6.37, -4.56, 19.46], [-7.66, -0.19, 6.98], [-6.38, -0.85, 6.76], [-6.38, -1.81, 7.98], [-7.66, -2.69, 8.0], [-7.66, -3.61, 9.32], [-6.38, -0.9, 9.31], [-6.38, -1.81, 10.57], [-7.66, -2.71, 10.57], [-2.55, -3.61, 11.85], [-6.38, -0.9, 11.85], [-6.38, -1.81, 13.13], [-7.66, -2.71, 13.13], [-7.66, -3.61, 14.4], [-6.38, -0.9, 14.4], [-6.38, -1.81, 15.68], [-7.66, -2.71, 15.68], [-7.64, -3.63, 16.94], [-6.37, -0.91, 16.95], [-6.36, -1.85, 18.23], [-7.62, -2.73, 18.23], [-7.56, -3.63, 19.56], [-6.34, -0.81, 19.42], [-5.11, -3.8, 6.98], [-3.83, -4.46, 6.76], [-8.94, -1.81, 7.98], [-5.11, -6.3, 8.0], [-10.21, -3.61, 9.32], [-3.83, -4.51, 9.31], [-3.83, -5.42, 10.57], [-5.11, -6.32, 10.57], [-5.11, -3.61, 11.85], [-3.83, -4.51, 11.85], [-3.83, -5.42, 13.13], [-5.11, -6.32, 13.13], [-5.11, -7.22, 14.4], [-3.83, -4.51, 14.4], [-3.83, -5.42, 15.68], [-5.11, -6.32, 15.68], [-10.21, -3.62, 16.92], [-3.82, -4.53, 16.94], [-8.88, -1.86, 18.2], [-5.08, -6.31, 18.23], [-10.22, -3.76, 19.25], [-3.75, -4.56, 19.41], [-5.11, -0.19, 6.98], [-3.83, -0.85, 6.76], [-3.83, -1.81, 7.98], [-5.11, -2.69, 8.0], [-5.11, -3.61, 9.32], [-3.83, -0.9, 9.31], [-3.83, -1.81, 10.57], [-5.11, -2.71, 10.57], [-5.11, -0.0, 11.85], [-3.83, -0.9, 11.85], [-3.83, -1.81, 13.13], [-5.11, -2.71, 13.13], [-5.11, -3.61, 14.4], [-3.83, -0.9, 14.4], [-3.83, -1.81, 15.68], [-5.11, -2.71, 15.68], [-5.09, -3.62, 16.95], [-3.83, -0.9, 16.96], [-3.84, -1.83, 18.24], [-5.09, -2.72, 18.26], [-5.09, -3.77, 19.48], [-3.82, -0.86, 19.49], [-5.11, 3.42, 6.98], [-11.49, -8.07, 6.76], [-3.83, 1.8, 7.98], [-5.11, 0.92, 8.0], [-5.11, -0.0, 9.32], [-3.83, 2.71, 9.31], [-3.83, 1.81, 10.57], [-5.11, 0.9, 10.57], [-0.0, -0.0, 11.85], [-3.83, 2.71, 11.85], [-3.83, 1.81, 13.13], [-5.11, 0.9, 13.13], [-5.11, -0.0, 14.4], [-3.83, 2.71, 14.4], [-3.83, 1.81, 15.68], [-5.11, 0.9, 15.68], [-5.1, 0.01, 16.92], [-11.49, -8.11, 16.95], [-3.86, 1.86, 18.27], [-5.1, 0.95, 18.24], [-5.08, -0.16, 19.24], [-3.89, 2.75, 19.49], [-2.55, -0.19, 6.98], [-1.28, -0.85, 6.76], [-6.38, 1.8, 7.98], [-2.55, -2.69, 8.0], [-7.66, -0.0, 9.32], [-1.28, -0.9, 9.31], [-6.38, 1.81, 10.57], [-2.55, -2.71, 10.57], [-2.55, -0.0, 11.85], [-1.28, -0.9, 11.85], [-6.38, 1.81, 13.13], [-2.55, -2.71, 13.13], [-2.55, -3.61, 14.4], [-1.28, -0.9, 14.4], [-1.28, -1.81, 15.68], [-2.55, -2.71, 15.68], [-7.65, -0.02, 16.91], [-1.28, -0.9, 16.96], [-1.28, -1.8, 18.25], [-2.55, -2.69, 18.23], [-7.61, -0.2, 19.18], [-1.34, -0.88, 19.52], [-10.21, -7.41, 6.98], [-8.94, -8.07, 6.76], [-8.94, -9.03, 7.98], [-2.55, 0.92, 8.0], [-2.55, -0.0, 9.32], [-8.94, -8.13, 9.31], [-8.94, -9.03, 10.57], [-2.55, 0.9, 10.57], [-10.21, -7.22, 11.85], [-8.94, -8.12, 11.85], [-8.94, -9.03, 13.13], [-2.55, 0.9, 13.13], [-2.55, -0.0, 14.4], [-8.94, -8.12, 14.4], [-8.94, -9.03, 15.68], [-2.55, 0.9, 15.68], [-2.55, 0.0, 16.93], [-8.95, -8.11, 16.96], [-8.96, -9.01, 18.24], [-2.56, 0.94, 18.26], [-2.57, -0.18, 19.24], [-8.99, -8.04, 19.5], [-7.66, -7.41, 6.98], [-6.38, -8.07, 6.76], [-11.49, -5.42, 7.98], [-7.66, -9.91, 8.0], [-5.11, 3.61, 9.32], [-6.38, -8.13, 9.31], [-11.49, -5.42, 10.57], [-7.66, -9.93, 10.57], [-7.66, -7.22, 11.85], [-6.38, -8.12, 11.85], [-11.49, -5.42, 13.13], [-7.66, -9.93, 13.13], [0.0, 0.0, 14.4], [-6.38, -8.12, 14.4], [-11.49, -5.42, 15.68], [-7.66, -9.93, 15.68], [-7.66, -10.82, 16.96], [-6.4, -8.11, 16.95], [-6.41, -9.01, 18.23], [-7.69, -9.9, 18.24], [-0.07, -0.01, 19.53], [-6.39, -8.0, 19.47], [-6.74, -6.7, 46.98], [-2.93, -1.27, 47.0], [-9.3, -4.88, 46.95], [-5.48, 0.52, 46.95], [-10.97, -7.78, 45.53], [-7.48, -2.11, 45.53], [-2.75, -3.79, 45.98], [-9.01, -7.47, 45.96], [-2.96, 1.09, 45.91], [-4.32, -6.03, 45.96], [-8.02, -5.64, 45.89], [-1.69, -1.99, 45.85], [-0.39, -0.54, 45.81], [-6.72, -4.2, 45.78], [-5.66, -7.63, 45.79], [-4.36, -0.43, 45.85], [-5.24, -2.16, 45.8], [-6.62, -9.31, 45.83], [-4.64, -4.13, 45.33], [-8.71, -9.37, 45.33], [-9.2, -5.0, 44.37], [-5.41, 0.44, 44.36], [-6.61, -6.74, 44.37], [-2.77, -1.33, 44.38], [-11.28, -7.39, 43.74], [-7.0, -2.31, 43.74], [-8.5, -9.44, 43.53], [-4.75, -3.98, 43.52], [-5.54, 0.62, 42.37], [-9.01, -5.05, 42.37], [-4.72, -1.41, 42.32], [-6.09, -8.56, 42.3], [-12.13, -6.62, 42.15], [-5.98, -2.84, 42.15], [-9.66, -2.94, 42.34], [-3.32, 0.7, 42.36], [-10.05, -8.43, 42.38], [-8.38, -1.48, 42.38], [-7.02, -4.6, 42.34], [-0.68, -0.96, 42.34], [-2.51, -3.27, 42.3], [-8.59, -7.1, 42.3], [-6.69, -6.58, 42.1], [-2.65, -1.3, 42.1], [-8.55, -9.45, 40.97], [-4.75, -4.02, 40.97], [-11.16, -7.61, 40.77], [-7.22, -2.23, 40.78], [-5.31, 0.45, 40.4], [-9.25, -4.91, 40.4], [-2.82, -1.31, 40.2], [-6.62, -6.74, 40.2], [-4.6, -4.12, 39.09], [-8.67, -9.35, 39.09], [-8.91, -7.37, 38.9], [-2.67, -3.66, 38.9], [-4.36, -6.09, 38.89], [-2.94, 1.01, 38.89], [-6.37, 1.36, 38.87], [-8.02, -5.58, 38.87], [-6.74, -4.18, 38.9], [-5.48, 3.04, 38.9], [-4.33, -0.42, 38.86], [-10.39, -4.27, 38.86], [-11.66, -5.68, 38.88], [-5.23, -2.09, 38.89], [-10.94, -7.79, 38.76], [-7.44, -2.09, 38.75], [-2.8, -1.34, 37.51], [-6.65, -6.72, 37.51], [-5.32, 0.47, 37.35], [-9.22, -4.9, 37.36], [-4.77, -4.0, 37.03], [-8.51, -9.47, 37.02], [-7.28, -2.2, 36.87], [-11.11, -7.65, 36.87], [-6.81, -6.59, 35.62], [-2.66, -1.45, 35.62], [-5.75, -3.11, 35.51], [-7.34, -10.1, 35.51], [-11.18, -5.07, 35.5], [-4.86, -1.43, 35.49], [-3.33, 0.65, 35.48], [-9.71, -2.96, 35.49], [-3.72, -4.89, 35.51], [-9.71, -8.78, 35.51], [-5.74, 2.57, 35.49], [-7.13, -4.56, 35.49], [-8.86, -6.98, 35.48], [-7.4, 0.12, 35.47], [-5.49, 0.6, 35.29], [-9.07, -5.0, 35.29], [-7.27, -2.23, 34.17], [-11.13, -7.63, 34.18], [-4.78, -4.0, 33.97], [-8.5, -9.45, 33.98], [-6.59, -6.77, 33.61], [-2.87, -1.3, 33.6], [-9.2, -4.92, 33.41], [-5.34, 0.48, 33.4], [-10.98, -7.73, 32.29], [-7.4, -2.13, 32.29], [-7.64, -0.15, 32.1], [-9.05, -7.27, 32.11], [-3.09, 1.13, 32.1], [-9.32, -2.6, 32.09], [-7.64, -5.86, 32.07], [-1.64, -1.97, 32.07], [-5.46, 3.04, 32.1], [-6.76, -4.18, 32.1], [-5.61, -7.64, 32.06], [-4.01, -0.65, 32.07], [-5.27, -2.07, 32.09], [-11.61, -5.7, 32.09], [-4.56, -4.18, 31.96], [-8.72, -9.31, 31.96], [-9.18, -4.95, 30.71], [-5.37, 0.5, 30.71], [-6.6, -6.75, 30.56], [-2.84, -1.29, 30.56], [-11.15, -7.61, 30.23], [-7.24, -2.24, 30.23], [-8.56, -9.42, 30.07], [-4.73, -4.04, 30.08], [-5.54, 0.63, 28.82], [-9.04, -5.06, 28.83], [-4.8, -1.46, 28.7], [-6.13, -8.65, 28.69], [-12.14, -6.72, 28.72], [-6.07, -2.88, 28.72], [-9.72, -2.96, 28.68], [-3.32, 0.66, 28.7], [-10.1, -8.5, 28.72], [-8.43, -1.56, 28.72], [-7.02, -4.65, 28.69], [-0.75, -0.95, 28.7], [-2.47, -3.37, 28.69], [-8.68, -7.1, 28.67], [-6.76, -6.62, 28.49], [-2.68, -1.39, 28.49], [-8.55, -9.45, 27.38], [-4.75, -4.02, 27.38], [-11.16, -7.61, 27.18], [-7.22, -2.23, 27.19], [-5.31, 0.45, 26.81], [-9.25, -4.91, 26.81], [-2.82, -1.31, 26.61], [-6.62, -6.74, 26.61], [-4.68, -4.15, 25.49], [-8.66, -9.43, 25.49], [-8.83, -7.44, 25.34], [-2.82, -3.58, 25.27], [-4.33, -6.12, 25.28], [-2.93, 0.97, 25.21], [-6.42, 1.31, 25.29], [-8.06, -5.61, 25.33], [-6.82, -4.12, 25.24], [-5.44, 3.01, 25.21], [-4.36, -0.45, 25.27], [-10.39, -4.3, 25.3], [-11.67, -5.77, 25.03], [-5.28, -2.17, 24.95], [-10.88, -7.83, 25.24], [-7.46, -2.02, 25.24], [-2.78, -1.33, 23.85], [-6.58, -6.6, 24.12], [-5.3, 0.54, 23.77], [-9.23, -5.04, 23.77], [-4.85, -4.29, 23.15], [-8.5, -9.21, 23.17], [-7.53, -1.93, 23.18], [-10.71, -7.76, 23.15], [-6.42, -6.3, 22.33], [-2.55, -1.27, 22.02], [-6.1, -8.35, 22.24], [-4.93, -1.26, 22.14], [-5.98, -2.82, 22.36], [-12.05, -6.54, 22.38], [-3.06, 0.74, 21.65], [-9.72, -2.97, 21.64], [-3.55, -4.84, 21.56], [-9.51, -8.58, 21.59], [-5.68, 2.73, 22.34], [-7.3, -4.6, 22.22], [-8.19, -6.84, 21.76], [-7.42, 0.31, 21.7], [-5.47, 0.8, 21.87], [-9.27, -5.06, 21.75], [-7.38, -2.67, 20.78], [-10.36, -6.65, 20.91], [-4.87, -3.37, 20.86], [-7.9, -9.92, 20.72]], "relaxed_positions_A": [[-10.21, -3.8, 6.98], [-8.94, -4.46, 6.76], [-8.94, -5.42, 7.98], [-10.21, -6.3, 8.0], [-10.21, -7.22, 9.32], [-8.94, -4.51, 9.31], [-8.94, -5.42, 10.57], [-10.21, -6.32, 10.57], [-5.11, -7.22, 11.85], [-8.94, -4.51, 11.85], [-8.94, -5.42, 13.13], [-10.21, -6.32, 13.13], [-10.21, -7.22, 14.4], [-8.94, -4.51, 14.4], [-8.94, -5.42, 15.68], [-10.21, -6.32, 15.68], [-10.22, -7.22, 16.96], [-8.93, -4.51, 16.97], [-8.94, -5.41, 18.28], [-10.24, -6.28, 18.26], [-10.3, -7.26, 19.46], [-8.94, -4.43, 19.58], [-7.66, -3.8, 6.98], [-6.38, -4.46, 6.76], [-6.38, -5.42, 7.98], [-7.66, -6.3, 8.0], [-7.66, -7.22, 9.32], [-6.38, -4.51, 9.31], [-6.38, -5.42, 10.57], [-7.66, -6.32, 10.57], [-7.66, -3.61, 11.85], [-6.38, -4.51, 11.85], [-6.38, -5.42, 13.13], [-7.66, -6.32, 13.13], [-7.66, -7.22, 14.4], [-6.38, -4.51, 14.4], [-6.38, -5.42, 15.68], [-7.66, -6.32, 15.68], [-7.67, -7.22, 16.97], [-6.37, -4.52, 16.95], [-6.4, -5.41, 18.27], [-7.69, -6.31, 18.27], [-7.7, -7.28, 19.52], [-6.35, -4.55, 19.48], [-7.66, -0.19, 6.98], [-6.38, -0.85, 6.76], [-6.38, -1.81, 7.98], [-7.66, -2.69, 8.0], [-7.66, -3.61, 9.32], [-6.38, -0.9, 9.31], [-6.38, -1.81, 10.57], [-7.66, -2.71, 10.57], [-2.55, -3.61, 11.85], [-6.38, -0.9, 11.85], [-6.38, -1.81, 13.13], [-7.66, -2.71, 13.13], [-7.66, -3.61, 14.4], [-6.38, -0.9, 14.4], [-6.38, -1.81, 15.68], [-7.66, -2.71, 15.68], [-7.63, -3.62, 16.96], [-6.37, -0.91, 16.95], [-6.36, -1.83, 18.27], [-7.62, -2.73, 18.24], [-7.56, -3.62, 19.57], [-6.33, -0.79, 19.46], [-5.11, -3.8, 6.98], [-3.83, -4.46, 6.76], [-8.94, -1.81, 7.98], [-5.11, -6.3, 8.0], [-10.21, -3.61, 9.32], [-3.83, -4.51, 9.31], [-3.83, -5.42, 10.57], [-5.11, -6.32, 10.57], [-5.11, -3.61, 11.85], [-3.83, -4.51, 11.85], [-3.83, -5.42, 13.13], [-5.11, -6.32, 13.13], [-5.11, -7.22, 14.4], [-3.83, -4.51, 14.4], [-3.83, -5.42, 15.68], [-5.11, -6.32, 15.68], [-10.21, -3.62, 16.93], [-3.82, -4.53, 16.95], [-8.89, -1.86, 18.23], [-5.1, -6.31, 18.23], [-10.23, -3.76, 19.25], [-3.76, -4.54, 19.44], [-5.11, -0.19, 6.98], [-3.83, -0.85, 6.76], [-3.83, -1.81, 7.98], [-5.11, -2.69, 8.0], [-5.11, -3.61, 9.32], [-3.83, -0.9, 9.31], [-3.83, -1.81, 10.57], [-5.11, -2.71, 10.57], [-5.11, 0.0, 11.85], [-3.83, -0.9, 11.85], [-3.83, -1.81, 13.13], [-5.11, -2.71, 13.13], [-5.11, -3.61, 14.4], [-3.83, -0.9, 14.4], [-3.83, -1.81, 15.68], [-5.11, -2.71, 15.68], [-5.1, -3.62, 16.96], [-3.84, -0.91, 16.95], [-3.83, -1.83, 18.26], [-5.09, -2.71, 18.26], [-5.08, -3.74, 19.48], [-3.79, -0.86, 19.52], [-5.11, 3.42, 6.98], [-11.49, -8.07, 6.76], [-3.83, 1.8, 7.98], [-5.11, 0.92, 8.0], [-5.11, -0.0, 9.32], [-3.83, 2.71, 9.31], [-3.83, 1.81, 10.57], [-5.11, 0.9, 10.57], [0.0, 0.0, 11.85], [-3.83, 2.71, 11.85], [-3.83, 1.81, 13.13], [-5.11, 0.9, 13.13], [-5.11, 0.0, 14.4], [-3.83, 2.71, 14.4], [-3.83, 1.81, 15.68], [-5.11, 0.9, 15.68], [-5.1, -0.0, 16.94], [-11.49, -8.12, 16.96], [-3.84, 1.83, 18.27], [-5.09, 0.93, 18.23], [-5.06, -0.1, 19.34], [-3.88, 2.74, 19.49], [-2.55, -0.19, 6.98], [-1.28, -0.85, 6.76], [-6.38, 1.8, 7.98], [-2.55, -2.69, 8.0], [-7.66, -0.0, 9.32], [-1.28, -0.9, 9.31], [-6.38, 1.81, 10.57], [-2.55, -2.71, 10.57], [-2.55, 0.0, 11.85], [-1.28, -0.9, 11.85], [-6.38, 1.81, 13.13], [-2.55, -2.71, 13.13], [-2.55, -3.61, 14.4], [-1.28, -0.9, 14.4], [-1.28, -1.81, 15.68], [-2.55, -2.71, 15.68], [-7.65, -0.02, 16.92], [-1.28, -0.91, 16.96], [-1.27, -1.82, 18.25], [-2.55, -2.7, 18.23], [-7.61, -0.18, 19.22], [-1.31, -0.92, 19.51], [-10.21, -7.41, 6.98], [-8.94, -8.07, 6.76], [-8.94, -9.03, 7.98], [-2.55, 0.92, 8.0], [-2.55, -0.0, 9.32], [-8.94, -8.13, 9.31], [-8.94, -9.03, 10.57], [-2.55, 0.9, 10.57], [-10.21, -7.22, 11.85], [-8.94, -8.12, 11.85], [-8.94, -9.03, 13.13], [-2.55, 0.9, 13.13], [-2.55, 0.0, 14.4], [-8.94, -8.12, 14.4], [-8.94, -9.03, 15.68], [-2.55, 0.9, 15.68], [-2.56, -0.01, 16.94], [-8.94, -8.12, 16.96], [-8.95, -9.03, 18.25], [-2.56, 0.91, 18.25], [-2.55, -0.19, 19.25], [-9.02, -8.1, 19.47], [-7.66, -7.41, 6.98], [-6.38, -8.07, 6.76], [-11.49, -5.42, 7.98], [-7.66, -9.91, 8.0], [-5.11, 3.61, 9.32], [-6.38, -8.13, 9.31], [-11.49, -5.42, 10.57], [-7.66, -9.93, 10.57], [-7.66, -7.22, 11.85], [-6.38, -8.12, 11.85], [-11.49, -5.42, 13.13], [-7.66, -9.93, 13.13], [0.0, 0.0, 14.4], [-6.38, -8.12, 14.4], [-11.49, -5.42, 15.68], [-7.66, -9.93, 15.68], [-7.66, -10.82, 16.96], [-6.39, -8.12, 16.95], [-6.4, -9.01, 18.27], [-7.68, -9.91, 18.23], [-0.06, -0.03, 19.49], [-6.38, -8.03, 19.48], [-6.77, -6.59, 46.94], [-2.97, -1.16, 46.96], [-9.34, -4.77, 46.91], [-5.51, 0.63, 46.91], [-11.0, -7.67, 45.49], [-7.52, -2.0, 45.49], [-2.78, -3.68, 45.94], [-9.04, -7.37, 45.91], [-2.99, 1.2, 45.87], [-4.35, -5.93, 45.92], [-8.05, -5.54, 45.85], [-1.73, -1.88, 45.8], [-0.42, -0.44, 45.77], [-6.76, -4.09, 45.74], [-5.69, -7.52, 45.75], [-4.39, -0.32, 45.81], [-5.27, -2.05, 45.76], [-6.66, -9.2, 45.78], [-4.67, -4.02, 45.28], [-8.75, -9.27, 45.29], [-9.24, -4.89, 44.32], [-5.45, 0.55, 44.32], [-6.65, -6.63, 44.33], [-2.8, -1.23, 44.34], [-11.32, -7.28, 43.7], [-7.03, -2.2, 43.7], [-8.54, -9.34, 43.49], [-4.79, -3.87, 43.48], [-5.58, 0.73, 42.33], [-9.04, -4.95, 42.33], [-4.75, -1.3, 42.28], [-6.13, -8.46, 42.26], [-12.17, -6.51, 42.11], [-6.01, -2.73, 42.11], [-9.7, -2.83, 42.3], [-3.36, 0.81, 42.32], [-10.09, -8.32, 42.34], [-8.41, -1.38, 42.34], [-7.06, -4.5, 42.29], [-0.72, -0.86, 42.3], [-2.55, -3.17, 42.26], [-8.62, -7.0, 42.26], [-6.72, -6.47, 42.06], [-2.69, -1.2, 42.06], [-8.58, -9.35, 40.93], [-4.78, -3.91, 40.93], [-11.19, -7.5, 40.73], [-7.26, -2.13, 40.73], [-5.34, 0.56, 40.36], [-9.28, -4.81, 40.35], [-2.85, -1.2, 40.16], [-6.65, -6.63, 40.15], [-4.63, -4.02, 39.05], [-8.71, -9.24, 39.04], [-8.95, -7.26, 38.86], [-2.7, -3.55, 38.86], [-4.4, -5.99, 38.85], [-2.97, 1.12, 38.84], [-6.4, 1.47, 38.82], [-8.06, -5.47, 38.82], [-6.78, -4.08, 38.86], [-5.52, 3.14, 38.85], [-4.37, -0.31, 38.82], [-10.43, -4.16, 38.82], [-11.69, -5.57, 38.84], [-5.27, -1.99, 38.84], [-10.97, -7.68, 38.71], [-7.48, -1.98, 38.71], [-2.84, -1.24, 37.46], [-6.68, -6.61, 37.46], [-5.35, 0.57, 37.31], [-9.25, -4.8, 37.31], [-4.8, -3.89, 36.98], [-8.55, -9.36, 36.98], [-7.32, -2.09, 36.83], [-11.14, -7.54, 36.83], [-6.85, -6.49, 35.58], [-2.69, -1.34, 35.58], [-5.79, -3.0, 35.47], [-7.38, -9.99, 35.47], [-11.22, -4.97, 35.46], [-4.89, -1.32, 35.44], [-3.37, 0.76, 35.44], [-9.74, -2.85, 35.45], [-3.75, -4.78, 35.47], [-9.74, -8.68, 35.47], [-5.78, 2.68, 35.44], [-7.17, -4.45, 35.45], [-8.89, -6.88, 35.44], [-7.44, 0.22, 35.43], [-5.52, 0.71, 35.24], [-9.1, -4.9, 35.24], [-7.3, -2.12, 34.13], [-11.16, -7.52, 34.13], [-4.81, -3.89, 33.93], [-8.53, -9.35, 33.94], [-6.62, -6.66, 33.56], [-2.9, -1.2, 33.56], [-9.23, -4.81, 33.36], [-5.38, 0.59, 33.36], [-11.01, -7.63, 32.25], [-7.43, -2.02, 32.25], [-7.67, -0.04, 32.06], [-9.08, -7.16, 32.07], [-3.12, 1.23, 32.05], [-9.35, -2.49, 32.05], [-7.68, -5.76, 32.03], [-1.67, -1.86, 32.03], [-5.5, 3.14, 32.06], [-6.8, -4.08, 32.06], [-5.64, -7.53, 32.02], [-4.04, -0.55, 32.02], [-5.31, -1.96, 32.04], [-11.65, -5.6, 32.05], [-4.59, -4.07, 31.92], [-8.75, -9.21, 31.91], [-9.22, -4.85, 30.67], [-5.4, 0.61, 30.67], [-6.63, -6.65, 30.51], [-2.87, -1.19, 30.52], [-11.18, -7.5, 30.19], [-7.27, -2.14, 30.18], [-8.6, -9.32, 30.03], [-4.76, -3.93, 30.03], [-5.57, 0.73, 28.78], [-9.08, -4.95, 28.78], [-4.83, -1.36, 28.66], [-6.17, -8.55, 28.65], [-12.17, -6.61, 28.67], [-6.1, -2.77, 28.67], [-9.75, -2.85, 28.64], [-3.36, 0.76, 28.65], [-10.13, -8.39, 28.67], [-8.46, -1.46, 28.67], [-7.05, -4.54, 28.65], [-0.79, -0.84, 28.65], [-2.51, -3.27, 28.64], [-8.71, -7.0, 28.63], [-6.8, -6.51, 28.45], [-2.72, -1.29, 28.45], [-8.58, -9.35, 27.34], [-4.78, -3.91, 27.34], [-11.19, -7.5, 27.14], [-7.26, -2.13, 27.14], [-5.34, 0.56, 26.77], [-9.28, -4.81, 26.76], [-2.85, -1.2, 26.57], [-6.65, -6.63, 26.56], [-4.61, -3.72, 25.43], [-8.48, -9.15, 25.47], [-9.04, -7.29, 25.32], [-2.67, -3.7, 25.32], [-4.46, -5.73, 25.3], [-2.72, 1.15, 25.19], [-6.39, 1.49, 25.23], [-8.05, -5.47, 25.25], [-6.67, -4.07, 25.23], [-5.56, 3.27, 25.14], [-4.26, -0.1, 25.19], [-10.26, -3.99, 25.21], [-11.61, -5.6, 25.14], [-5.36, -1.89, 25.17], [-11.15, -7.77, 25.16], [-7.55, -2.23, 25.19], [-2.88, -1.31, 23.88], [-6.61, -6.55, 23.98], [-5.4, 0.67, 23.68], [-9.28, -5.0, 23.73], [-4.76, -3.86, 23.29], [-8.48, -9.1, 23.14], [-7.6, -1.95, 23.23], [-10.82, -7.75, 23.17], [-6.32, -6.33, 22.13], [-2.73, -1.22, 22.0], [-6.08, -8.46, 22.23], [-5.12, -1.18, 22.14], [-6.06, -2.8, 22.24], [-12.12, -6.56, 22.3], [-3.16, 0.78, 21.67], [-9.56, -3.13, 21.8], [-3.76, -4.88, 21.61], [-9.56, -8.64, 21.5], [-5.86, 2.78, 22.31], [-7.32, -4.65, 22.29], [-7.86, -6.67, 20.93], [-7.63, 0.35, 21.72], [-5.68, 0.84, 21.7], [-9.2, -5.11, 21.66], [-7.42, -2.7, 20.76], [-10.3, -6.73, 20.93], [-4.87, -3.23, 20.81], [-7.92, -9.92, 20.67]], "largest_force_eV_per_A": 0.247}, "notes_on_the_results": {"warnings": ["The slab of NbO₂ carries a field, by which its levels are put 0.16 eV higher at the interface than in its middle. The values are less sure for that.", "Alone, the slab of NbO₂ has states deep in its gap, as a face that isn't fully reconstructed does. Its bare levels, the dipole and the work may therefore be far from a real surface's, and so may the line-up where the crystals hardly bond.", "The joined cell has next to no gap in r²SCAN, so the offsets depend on how the states there are filled.", "The joined cell has rearranged, moving an atom of O in NbO₂ by 1.4 Å, and another search could end elsewhere."]}, "run_times": ["structure search with the learned potential PET-MAD and D3 (390 atoms): 2,785 s on 16 vCPUs (AMD EPYC).", "r²SCAN+rVV10 potentials and edges of a bulk crystal in our DFT code, 2 runs (2 to 48 atoms): 5 to 22 s each on 16 vCPUs (AMD EPYC).", "HSE06 band edges of a bulk crystal in our DFT code (2 atoms): 6 s on 16 vCPUs (AMD EPYC).", "HSE06 band edges of a bulk crystal in our DFT code (48 atoms): 22 s on 60 vCPUs (AMD EPYC).", "r²SCAN+rVV10 relaxation of a slab in our DFT code, 10 runs (192 to 390 atoms): 385 to 4,261 s each on 16 vCPUs (AMD EPYC).", "r²SCAN+rVV10 single point of a slab in our DFT code, 5 runs (192 to 390 atoms): 74 to 679 s each on 16 vCPUs (AMD EPYC)."]}